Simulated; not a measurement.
{"property": "how strain changes a point defect's energies", "host": "hexagonal La2O3", "formula": "La2O3", "defect": "Sr on a site of La paired with a vacancy of O", "symbol": "Sr_La–v_O", "method": "Plane-wave PAW DFT, in a supercell of 120 sites with one k-point away from Γ, Gaussian smearing of 0.01 eV and no symmetry, at 0 K and without vibrations, dispersion or spin–orbit coupling. Each charge starts from its own lowest site, structure and spin, which a search of many sites, rebonded shapes and random moves had found in r²SCAN and HSE06, without strain and with an older build. HSE06 relaxed the atoms to 0.005 eV/Å without strain, and to 0.01 at each strain of the series. DD-r²SCAN and r²SCAN each moved the atoms again, without strain. Each method has its own lattice and elastic constants, and its cutoff's middle is 510 eV in HSE06, 570 eV in DD-r²SCAN and 570 eV in r²SCAN. DD-r²SCAN is a dielectric-dependent global hybrid on r²SCAN, whose 22.5% of exact exchange is the inverse of r²SCAN's optical permittivity. Each relaxed cell was searched for lower electronic states, with an open shell's net spin held. A strained one starts from the unstrained structure and magnetic order, so another form may come lower under strain. Dipoles come from the stress less the perfect supercell's, averaged over the defect's own symmetry. Charged formation energies have Kumagai and Oba's correction, with r²SCAN's static permittivity and its slope in the strain. Their dipoles take the band edge's own slope, in place of the program's estimated offset.", "known_error": "Against measurements, and as a share of their mean size, HSE06 missed the volumes of 12 dopants in Si, Ge, GaAs and diamond by 20% on average, the pressure shifts of 16 levels in Si, Ge, GaAs and InP by 19%, and the traceless dipoles of 6 defects in Si and diamond by 26%, with every clear sign right. Most of those levels' shifts are largely the band's own. No other host was checked, and so no oxide or nitride.", "definitions": "Strain and stress are positive in tension. The conventional cell's a lies along x and its b in the plane of x and y, and tensors are listed as xx, yy, zz, yz, xz and xy. The elastic dipole is minus the formation energy's slope in the strain, with the atoms' chemical potentials fixed. The relaxation volume is that energy's slope in the pressure, where 1 Å³ is 6.24 meV/GPa. It's the crystal's change of volume at a fixed number of sites. An atom's listed neighbours are only its nearest, and may leave out bonds that are over about a tenth longer. So these volumes and the series leave out the new site that a vacancy's atom may take elsewhere, which its formation volume and enthalpy would include. A charged defect's values depend on where its electrons go, and have the Fermi level tied to the valence band's top unless they name the conduction band. Where a strain splits either edge, dipoles and slopes take its mean, while the series takes the highest valence state and the lowest conduction one. In this host two valleys of the valence band's top are nearly level, so its slope is a blend of theirs. Under biaxial strain the crystal is a film on the named plane with a free face, and under uniaxial stress a bar along the named direction with free sides, both by linear elasticity. Slopes are for the printed orientation under each equivalent plane or direction. The series takes at each sign the one that lowers the energy most, as if the defect could turn. Each charge is oriented and turned by itself, so the difference of two charges' printed slopes needn't be a level's. The values hold only for the printed form and its copies under the host's symmetry. Any form on an unlike site or along an unlike bond wasn't strained, though it can lie close in energy and have slopes of the other sign.", "notes": ["By the search it can also take the charge -3, at which it wasn't strained.", "All the methods share a supercell and k-point that needn't have the host's symmetry. Where an unpaired electron has nearly equal orbitals to choose from, that can pick one or turn the dipole."], "host_crystal": {"space_group": "P-3m1", "a_b_c_Å": {"HSE06": [3.919, 3.919, 6.139], "DD-r²SCAN": [3.923, 3.923, 6.111], "r²SCAN": [3.935, 3.935, 6.127]}, "volume_per_atom_Å3": {"HSE06": 16.33, "DD-r²SCAN": 16.29, "r²SCAN": 16.43}, "bulk_modulus_GPa": {"HSE06": 117, "DD-r²SCAN": 121, "r²SCAN": 116}, "elastic_constants_in_HSE06_GPa": {"C11": 215, "C12": 127, "C13": 83, "C14": 35, "C24": -35, "C33": 138, "C44": 63, "C56": 35, "C66": 44}, "band_gap_eV": {"HSE06": 5.28, "DD-r²SCAN": 6.05, "r²SCAN": 4.23}, "gap_under_pressure_meV_per_GPa": {"HSE06": 5.2, "DD-r²SCAN": 3.0, "r²SCAN": 1.8}, "dipole_to_add_per_unit_charge_for_the_conduction_band_in_HSE06_eV": [3.6, 3.6, -1.3, 0.0, 0.0, 0.0]}, "states": [{"charge": 1, "net_spin_μB": 0, "structure_in_HSE06": {"point_group_within_0.1_Å": "3m", "in_words": "One Sr has 3 O at 2.43 Å and 3 O at 2.67 to 2.68 Å, and lies 0.28 Å from a site of La, which in the perfect crystal has 7 neighbours at a mean 2.53 Å. A site of O, which in the perfect crystal has 4 neighbours at a mean 2.38 Å, is empty, with 3 La at 2.51 to 2.52 Å and 1 Sr at 2.72 Å from its middle. The host's other largest moves are O by 0.32 Å, O by 0.31 Å and O by 0.30 Å.", "nearest_atoms_Å": ["Sr 0.00 -0.01 1.37", "O 1.87 1.08 0.25", "O 0.00 -2.17 0.26", "O -1.87 1.08 0.25", "La -2.08 1.20 -2.10", "La 2.08 1.20 -2.10", "La 0.00 -2.40 -2.10", "O 2.04 -1.18 2.64", "O -2.04 -1.18 2.64", "O 0.00 2.33 2.66", "O 0.00 2.02 -3.33", "O -1.76 -1.02 -3.33", "O 1.76 -1.02 -3.33"]}, "Bader_charges_and_volumes_in_HSE06": "Sr +1.57 e and 16.8 Å³; the perfect host's La +2.13 e and 18.6 Å³; the perfect host's O -1.42 e and 14.8 Å³", "elastic_dipole_eV": {"HSE06": [1.5, 1.5, 1.1, 0.0, 0.0, 0.0], "DD-r²SCAN": [0.4, 0.4, 0.7, 0.0, 0.0, 0.0], "r²SCAN": [0.0, 0.0, 1.4, 0.0, 0.0, 0.0]}, "relaxation_volume_Å3": {"HSE06": 1.7, "DD-r²SCAN": 0.8, "r²SCAN": 1.2}, "relaxation_volume_with_the_Fermi_level_at_the_conduction_band_Å3": {"HSE06": 2.5, "DD-r²SCAN": 1.3, "r²SCAN": 1.5}, "slopes_of_the_formation_energy": {"meV_per_%_of_biaxial_strain": {"(0 0 1)": {"HSE06": -17, "DD-r²SCAN": 1, "r²SCAN": 18}}, "meV_per_%_of_strain_under_uniaxial_stress": {"[1 0 0], [1 1 0], [0 1 0]": {"HSE06": -3, "DD-r²SCAN": 0, "r²SCAN": 3}}}}, {"charge": 0, "net_spin_μB": 1, "structure_in_HSE06": {"point_group_within_0.04_Å": "m", "in_words": "One Sr has 4 O at 2.37 to 2.53 Å and 2 O at 2.86 Å, and lies on a site of La, which in the perfect crystal has 7 neighbours at a mean 2.53 Å. A site of O, which in the perfect crystal has 6 neighbours at a mean 2.73 Å, is empty, with 1 Sr at 2.81 Å and 5 La at 2.83 Å from its middle. The largest moments, in μB, are 0.15 on La, 0.15 on La, 0.15 on La and 0.14 on La.", "nearest_atoms_Å": ["Sr 0.00 -1.16 -0.78", "O 0.00 -3.45 -1.42", "O 1.98 0.10 -1.38", "O -1.98 0.10 -1.38", "O 0.00 -1.11 -3.31", "La -2.04 2.33 -0.79", "La 2.06 -0.03 2.33", "La -2.06 -0.03 2.33", "La 0.00 3.52 2.35", "La 2.04 2.33 -0.79", "O 2.07 -2.26 0.86", "O -2.07 -2.26 0.86"]}, "Bader_charges_and_volumes_in_HSE06": "Sr +1.54 e and 17.7 Å³", "elastic_dipole_eV": {"HSE06": [6.9, 6.1, 2.9, -0.3, 0.0, 0.0], "DD-r²SCAN": [6.7, 5.8, 2.5, -0.3, 0.0, 0.0], "r²SCAN": [6.4, 5.7, 2.2, -0.3, 0.0, 0.0]}, "relaxation_volume_Å3": {"HSE06": 5.9, "DD-r²SCAN": 5.1, "r²SCAN": 5.0}, "slopes_of_the_formation_energy": {"meV_per_%_of_biaxial_strain": {"(0 0 1)": {"HSE06": -95, "DD-r²SCAN": -93, "r²SCAN": -92}}, "meV_per_%_of_strain_under_uniaxial_stress": {"[1 0 0]": {"HSE06": -26, "DD-r²SCAN": -27, "r²SCAN": -26}, "[1 1 0], [0 1 0]": {"HSE06": -11, "DD-r²SCAN": -13, "r²SCAN": -14}}}}, {"charge": -1, "net_spin_μB": 0, "structure_in_HSE06": {"point_group_within_0.1_Å": "m", "in_words": "One Sr has 4 O at 2.41 to 2.56 Å and 2 O at 2.88 Å, and lies on a site of La, which in the perfect crystal has 7 neighbours at a mean 2.53 Å. A site of O, which in the perfect crystal has 6 neighbours at a mean 2.73 Å, is empty, with 1 Sr at 2.77 Å and 5 La at 2.79 Å from its middle.", "nearest_atoms_Å": ["Sr 0.00 -1.14 -0.78", "O 0.00 -3.46 -1.42", "O 2.02 0.05 -1.44", "O -2.02 0.05 -1.44", "O 0.00 -1.13 -3.34", "La -1.99 2.28 -0.79", "La 2.01 -0.02 2.33", "La -2.01 -0.02 2.33", "La 1.99 2.28 -0.79", "La 0.00 3.45 2.35", "O 2.06 -2.31 0.86", "O -2.06 -2.31 0.86"]}, "elastic_dipole_eV": {"HSE06": [9.3, 8.4, 6.3, -0.4, 0.0, 0.0], "DD-r²SCAN": [9.1, 8.3, 5.9, -0.4, 0.0, 0.0], "r²SCAN": [9.2, 8.5, 4.7, -0.4, 0.0, 0.0]}, "relaxation_volume_Å3": {"HSE06": 10.0, "DD-r²SCAN": 9.2, "r²SCAN": 8.6}, "relaxation_volume_with_the_Fermi_level_at_the_conduction_band_Å3": {"HSE06": 9.2, "DD-r²SCAN": 8.7, "r²SCAN": 8.3}, "slopes_of_the_formation_energy": {"meV_per_%_of_biaxial_strain": {"(0 0 1)": {"HSE06": -101, "DD-r²SCAN": -99, "r²SCAN": -117}}, "meV_per_%_of_strain_under_uniaxial_stress": {"[1 0 0]": {"HSE06": -28, "DD-r²SCAN": -28, "r²SCAN": -31}, "[1 1 0], [0 1 0]": {"HSE06": -12, "DD-r²SCAN": -14, "r²SCAN": -18}}}}], "levels": [{"transition": "(+1/0)", "notes": ["These charges' lowest forms are different centres, on unlike sites, along unlike axes or with their parts exchanged. So this level and its shifts hold only if the defect can move from one to the other."], "above_the_valence_band_eV": {"HSE06": 3.87, "DD-r²SCAN": 4.31, "r²SCAN": 3.16}, "growth_of_its_distance_from_the_valence_band_meV_per_GPa": {"HSE06": 26, "DD-r²SCAN": 27, "r²SCAN": 24}, "growth_of_its_distance_from_the_conduction_band_meV_per_GPa": {"HSE06": -21, "DD-r²SCAN": -24, "r²SCAN": -22}}, {"transition": "(0/-1)", "above_the_valence_band_eV": {"HSE06": 4.35, "DD-r²SCAN": 4.89, "r²SCAN": 3.69}, "growth_of_its_distance_from_the_valence_band_meV_per_GPa": {"HSE06": 26, "DD-r²SCAN": 25, "r²SCAN": 22}, "growth_of_its_distance_from_the_conduction_band_meV_per_GPa": {"HSE06": -20, "DD-r²SCAN": -22, "r²SCAN": -21}}], "agreement_of_the_methods": "Each of the defect's volumes and slopes has 3 methods. Of the 16 that aren't close to zero, they differ on the sign of 1 (the biaxial slope for the charge +1 on (0 0 1)), and their range is a median 14% of the largest size. They agree on the order of the charges' volumes.", "series_in_HSE06": {"hydrostatic_pressure": {"volume_change_%": [-1.5, 0.0, 1.5], "pressure_GPa": [1.81, 0.0, -1.7], "band_gap_eV": [5.284, 5.28, 5.272], "charge_+1": {"change_in_formation_energy_meV": [15, 0, -25], "the_same_at_the_conduction_band_meV": [20, 0, -33], "mean_distance_from_Sr_to_its_6_nearest_O_Å": [2.539, 2.554, 2.57], "mean_distance_from_an_empty_site_of_O_to_its_neighbours_Å": [2.547, 2.562, 2.577]}, "charge_0": {"change_in_formation_energy_meV": [59, 0, -70], "mean_distance_from_Sr_to_its_4_nearest_O_Å": [2.426, 2.437, 2.447], "mean_distance_from_an_empty_site_of_O_to_its_neighbours_Å": [2.803, 2.826, 2.849]}, "charge_-1": {"change_in_formation_energy_meV": [104, 0, -114], "mean_distance_from_Sr_to_its_4_nearest_O_Å": [2.449, 2.46, 2.472], "mean_distance_from_an_empty_site_of_O_to_its_neighbours_Å": [2.763, 2.785, 2.807]}, "(+1/0)_between_different_centres_above_the_valence_band_eV": [3.913, 3.87, 3.825], "(0/-1)_above_the_valence_band_eV": [4.39, 4.345, 4.302]}, "biaxial_strain_on_(0 0 1)": {"strain_%": [-2.0, -1.0, 0.0, 1.0, 2.0], "stress_GPa": [-5.24, -2.52, 0.0, 2.3, 4.39], "volume_change_per_unit_strain": 0.79, "band_gap_eV": [5.377, 5.353, 5.28, 5.163, 5.05], "rise_of_the_valence_top_beyond_its_mean_slope_meV": [62, 15, 0, 29, 56], "charge_+1": {"change_in_formation_energy_meV": [35, 18, 0, -3, -39], "the_same_at_the_conduction_band_meV": [133, 91, 0, -120, -268], "mean_distance_from_Sr_to_its_6_nearest_O_Å": [2.52, 2.537, 2.554, 2.572, 2.591], "mean_distance_from_an_empty_site_of_O_to_its_neighbours_Å": [2.531, 2.547, 2.562, 2.576, 2.588]}, "charge_0": {"change_in_formation_energy_meV": [174, 91, 0, -99, -206], "mean_distance_from_Sr_to_its_4_nearest_O_Å": [2.414, 2.425, 2.437, 2.45, 2.464], "mean_distance_from_an_empty_site_of_O_to_its_neighbours_Å": [2.806, 2.816, 2.826, 2.836, 2.846]}, "charge_-1": {"change_in_formation_energy_meV": [128, 83, 0, -134, -274], "mean_distance_from_Sr_to_its_4_nearest_O_Å": [2.437, 2.448, 2.46, 2.474, 2.488], "mean_distance_from_an_empty_site_of_O_to_its_neighbours_Å": [2.766, 2.775, 2.785, 2.795, 2.804]}, "(+1/0)_between_different_centres_above_the_valence_band_eV": [4.008, 3.943, 3.87, 3.774, 3.702], "(0/-1)_above_the_valence_band_eV": [4.299, 4.337, 4.345, 4.31, 4.278]}, "uniaxial_stress_along_[1 0 0]_unless_another_is_named": {"strain_%": [-1.0, 0.0, 1.0], "stress_GPa": [-0.83, 0.0, 0.81], "volume_change_per_unit_strain": 0.13, "band_gap_eV": [5.257, 5.28, 5.249], "rise_of_the_valence_top_beyond_its_mean_slope_meV": [35, 0, 14], "charge_+1": {"change_in_formation_energy_meV": [34, 0, 8], "the_same_at_the_conduction_band_meV": [12, 0, -23], "mean_distance_from_Sr_to_its_6_nearest_O_Å": [2.551, 2.554, 2.558], "mean_distance_from_an_empty_site_of_O_to_its_neighbours_Å": [2.559, 2.562, 2.565]}, "charge_0": {"direction": ["[1 1 0]", null, "[1 0 0]"], "change_in_formation_energy_meV": [12, 0, -26], "mean_distance_from_Sr_to_its_4_nearest_O_Å": [2.433, 2.437, 2.437], "mean_distance_from_an_empty_site_of_O_to_its_neighbours_Å": [2.824, 2.826, 2.827]}, "charge_-1": {"direction": ["[1 1 0]", null, "[1 0 0]"], "change_in_formation_energy_meV": [-23, 0, -42], "mean_distance_from_Sr_to_its_4_nearest_O_Å": [2.457, 2.46, 2.461], "mean_distance_from_an_empty_site_of_O_to_its_neighbours_Å": [2.783, 2.785, 2.786]}, "(+1/0)_between_different_centres_above_the_valence_band_eV": [3.847, 3.87, 3.836], "(0/-1)_above_the_valence_band_eV": [4.31, 4.345, 4.329]}}, "run_times": ["HSE06 relaxation and search for lower states of the perfect supercell, in the DFT code (120 atoms): 48 s on one H200.", "HSE06 relaxation and search for lower states, in the DFT code, 3 runs (119 atoms): 30 to 37 s each on one H100.", "HSE06 relaxations and searches for lower states under strain of the perfect supercell, in the DFT code, 4 runs (120 atoms): 49 to 87 s each on one H200.", "HSE06 relaxations and searches for lower states under strain, in the DFT code, 3 runs (119 atoms): 180 to 238 s each on one H100.", "DD-r²SCAN relaxation and search for lower states of the perfect supercell, in the DFT code (120 atoms): 39 s on one H200.", "DD-r²SCAN relaxation and search for lower states, in the DFT code, 3 runs (119 atoms): 46 to 61 s each on one H100.", "r²SCAN relaxation and search for lower states of the perfect supercell, in the DFT code (120 atoms): 177 s on 8 vCPUs (AMD EPYC).", "r²SCAN relaxation and search for lower states, in the DFT code, 3 runs (119 atoms): 287 to 568 s each on 8 vCPUs (AMD EPYC 9755)."]}